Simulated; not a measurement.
{"film": "amorphous Ga–Zn oxide (Ga:Zn = 2:1)", "defect": "an oxygen vacancy", "series": "Oxygen vacancies in amorphous Ga–Zn oxide (Ga:Zn = 2:1), from site to site", "method": "Plane-wave PAW DFT in our DFT code, at the one k-point (¼, ¼, ¼) and at the film's own fixed lattice. r²SCAN found the structures, with the middle of a smooth cutoff at 330 eV in the searches and then at 540 eV. HSE06, DD-PBE0 and HISS are single points at those structures, at 510 eV. DD-PBE0 has 1/ε∞ = 0.313 of exact exchange, by the film's calculated ε∞, and HISS is a double range-separated hybrid. An even number of electrons was relaxed without spin, and then tested for a lower magnetic state in r²SCAN, but in the hybrids only at saddles with a narrow gap. \"HSE06, relaxed\" is no single point, but has each structure converged again in HSE06. At each charge DFT relaxed starting structures about the site, and for a full shell that stayed there a learned potential proposed more. The lowest form at the site was taken, which needn't be the lowest in the cell. Where hops were searched, it then settled, step by step, into any lower minimum that it reaches with its electrons kept, either over less than 0.2 eV or, if that minimum is no hop away, by a way no higher than its lowest hop. Values are for the settled form unless they say otherwise. A vacancy lies at that O site of the perfect film which is left over when all O are matched to those by the least movement, so it can move while trapped electrons stay on some of the same metals. An ionised one often settles at another site, and its main level then includes that move. Annealing, which wasn't done, would let an ionised one find lower sites and the glass close up further about it, and so raise its levels. A hop moves an O or H by over 1.5 Å to another site, or changes what an H is bonded to. It keeps any trapped electrons at every minimum and saddle on its way, and in r²SCAN has a barrier back of at least 0.15 eV. Its barrier is r²SCAN's highest saddle over the start, with no zero-point energy or correction for images. Where it has several, those within 0.1 eV of that one were tested too, and some lower ones, as where its prefactor is large. Its rate adds the waiting time over any of them that lengthens the wait by a quarter or more in some method. An untested one may still be the slowest. A rate is along that one way, and counts no time in any minimum but the start. A hop's end may fall further. A single hop may be undone, so these aren't the activation energies of diffusion. Climbing-image nudged elastic bands (NEBs) ran towards the likeliest neighbouring minima. A saddle was sought at each hump, and any that converged was relaxed down both sides, until saddles, or NEBs with no hump, joined the two ends, or a few rounds had run. The lowest hops found are given, with each sort of end in turn. Rates are from harmonic transition-state theory with quantum modes and no thermal expansion, times Skodje and Truhlar's tunnelling factor for a parabolic barrier. A prefactor is one saddle's rate divided by exp(−barrier/kT), so it includes the zero-point energy, which the barrier leaves out. Every method's rate has r²SCAN's prefactor, in which any other mode within 15 cm⁻¹ of zero counts as 15. The modes are the whole cell's, at the lower cutoff. Structures and charges are r²SCAN's. In, Ga and Zn count as bonded to O within 2.65, 2.35 and 2.5 Å, and to H within 2.45, 2.2 and 2.25. A bond to O is broken or made if it passes that by 0.15 Å on both sides. Coordinates are in Å from the O, the vacant site, the H or the middle of two H.", "film's_making": "The film is modelled by 8 cubic, periodic and stoichiometric cells of 168 atoms, with no surface and no hydrogen of their own. A learned potential cooled each from a melt, at 10 K/ps from 1,900 to 700 K, at no pressure. r²SCAN relaxed the cells to zero pressure, though a cube keeps a shear stress of about 1 GPa, and aged them: it put a vacancy (neutral, and +2) or a proton at each O, or a hydride beside each metal atom, relaxed, undid that and relaxed again, and kept any form that was over 0.04 eV lower with no O–O or metal–metal bond. A wider search can still find lower ones. A sputtered or ALD film isn't made so, and its structure may differ.", "known_errors": "At 34 sites r²SCAN's search was repeated with twice the effort and another seed. Of their 50 lowest barriers, 37 stayed within 0.05 eV. The rest moved by a median of 24%, and three several-fold, mostly as the defect began in another form. At the full cutoff and with opposite finite differences, 12 hops' r²SCAN prefactors moved by 0.08 of a decade (root mean square; 20%), but the harmonic approximation itself wasn't tested. Converged again in cells eight times as large, in r²SCAN at the lower cutoff, 61 barriers moved by 0.10 eV (root mean square; 12% of their mean), and most where the defect rearranges the film widely. Nine more had saddles whose filled level lay over r²SCAN's conduction edge or within 0.3 eV of it, and at least four of those ionised. Even with their electrons kept at the defect, the nine fell by 25% on average (17% in HSE06 at those structures), and two by over 75%. At the same structures, 31 r²SCAN barriers differed in VASP by 0.05 eV (root mean square; 6%). Against the RPA at the same structures, 36 barriers of defects with H were on average 12% lower in r²SCAN, and 7 to 8% in HSE06 and DD-PBE0, while HISS's scattered by 12%. For 24 of bare vacancies, the root mean square difference was 5% in HSE06 and DD-PBE0, 10% in r²SCAN and 14% in HISS. ", "lab_check": "We found no measured barrier or rate that is known to be this defect's, so these values are unchecked. Models of films' anneals and transistors' drift that were built on like calculations have missed their tests against measurements.", "cell": {"atoms": "Ga48 Zn24 O96", "side_Å": 12.84, "film's_density_g/cm³": 5.08}, "site": "cell 6, site 112 (Ga3), an O that was chosen at random, apart from its cell's others", "charges": [{"charge": "+2", "start": {"vacant_O_site_in_the_perfect_film": {"its_metals_(and_how_many_O_each_has)": "Ga at 1.85 Å (4 O), Ga at 1.90 Å (5 O), Ga at 1.90 Å (4 O)", "Bader_charge_e": -1.32, "electron's_potential_energy_over_the_mean_at_O_eV": -0.21}}, "search": "13 relaxations at neighbouring places, 31 NEBs and 37 saddles", "hops": [{"hop": "the vacancy moves", "saddles_on_the_way": 3, "at_the_highest": "a rearrangement on the way", "film's_change": {"furthest_move": "O by 1.56 Å", "move_over_0.5_Å": "5 O, 5 Ga and 1 Zn", "bonds_broken": "5 Ga–O and 2 Zn–O", "bonds_made": "4 Ga–O and 2 Zn–O"}, "saddle": {"its_unstable_mode_moves_most": "Ga", "moving_O's_metals": "Ga at 1.85 Å (4 O), Zn at 1.95 Å (4 O), Ga at 2.22 Å (5 O)", "atoms_within_3.5_Å_of_the_moving_O_xyz": "O 0.00 0.00 0.00; Ga 1.39 -1.02 -0.68; Zn -0.13 -0.34 1.92; Ga -1.40 -1.25 -1.19; Ga -1.56 1.77 -0.48; O 0.25 -1.65 -2.03; O -2.33 0.35 -1.26; O 1.38 0.83 2.42; O -2.12 -2.10 0.28; O 0.13 -2.23 2.32; O 3.13 -0.74 -1.03; O 1.87 -2.82 -0.15; O -1.56 2.88 0.88; O -1.36 0.64 3.08; O 0.05 1.10 -3.29", "imaginary_wavenumber_cm⁻¹": 81}, "end": {"metals_about_the_emptied_site": "Ga2Zn"}, "end_over_the_start_eV": {"r²SCAN": 0.49, "HSE06": 0.62, "DD-PBE0": 0.75, "HISS": 0.89, "HSE06, relaxed": 0.63}, "barrier_eV": {"r²SCAN": 0.73, "HSE06": 0.82, "DD-PBE0": 0.91, "HISS": 1.07, "HSE06, relaxed": 0.83}, "barrier's_range_across_methods": {"eV": 0.34, "percent_of_their_mean": 39}, "zero-point_change_eV": -0.08, "rates": {"100 °C": {"prefactor_THz": 47.0, "log10_of_the_rate_per_second": {"r²SCAN": 3.8, "HSE06": 2.6, "DD-PBE0": 1.3, "HISS": -0.8, "HSE06, relaxed": 2.5}, "range_in_decades": 4.6}, "250 °C": {"prefactor_THz": 34.0, "log10_of_the_rate_per_second": {"r²SCAN": 6.5, "HSE06": 5.6, "DD-PBE0": 4.7, "HISS": 3.2, "HSE06, relaxed": 5.5}, "range_in_decades": 3.3}, "400 °C": {"prefactor_THz": 30.0, "log10_of_the_rate_per_second": {"r²SCAN": 8.0, "HSE06": 7.3, "DD-PBE0": 6.6, "HISS": 5.5, "HSE06, relaxed": 7.3}, "range_in_decades": 2.5}}}, {"hop": "the vacancy moves", "saddles_on_the_way": 3, "at_the_highest": "a rearrangement on the way", "film's_change": {"furthest_move": "O by 2.97 Å", "move_over_0.5_Å": "7 O and 6 Ga", "bonds_broken": "6 Ga–O and 1 Zn–O", "bonds_made": "6 Ga–O"}, "saddle": {"its_unstable_mode_moves_most": "O", "moving_O's_metals": "Ga at 1.77 Å (3 O), Ga at 1.79 Å (4 O)", "atoms_within_3.5_Å_of_the_moving_O_xyz": "O 0.00 0.00 0.00; Ga 1.54 -0.51 0.72; Ga -1.56 -0.54 -0.69; O -2.55 0.13 0.74; O 2.62 0.76 -0.05; Zn -1.49 0.06 2.32; O 1.13 -1.53 2.15; O 0.06 -3.01 -0.21; O -2.10 0.40 -2.29; O 0.93 3.09 -0.75; Ga 2.52 0.92 -1.95; O -2.25 -2.13 -1.33; Zn -0.24 -2.95 1.66", "imaginary_wavenumber_cm⁻¹": 110}, "end": {"metals_about_the_emptied_site": "Ga2Zn2"}, "end_over_the_start_eV": {"r²SCAN": 0.05, "HSE06": 0.1, "DD-PBE0": 0.14, "HISS": 0.16, "HSE06, relaxed": 0.1}, "barrier_eV": {"r²SCAN": 0.79, "HSE06": 0.85, "DD-PBE0": 0.88, "HISS": 0.9, "HSE06, relaxed": 0.85}, "barrier's_range_across_methods": {"eV": 0.11, "percent_of_their_mean": 13}, "zero-point_change_eV": -0.01, "rates": {"100 °C": {"prefactor_THz": 4.6, "log10_of_the_rate_per_second": {"r²SCAN": 1.9, "HSE06": 1.2, "DD-PBE0": 0.7, "HISS": 0.5, "HSE06, relaxed": 1.2}, "range_in_decades": 1.5}, "250 °C": {"prefactor_THz": 4.8, "log10_of_the_rate_per_second": {"r²SCAN": 5.0, "HSE06": 4.5, "DD-PBE0": 4.2, "HISS": 4.0, "HSE06, relaxed": 4.5}, "range_in_decades": 1.1}, "400 °C": {"prefactor_THz": 4.9, "log10_of_the_rate_per_second": {"r²SCAN": 6.7, "HSE06": 6.4, "DD-PBE0": 6.1, "HISS": 5.9, "HSE06, relaxed": 6.3}, "range_in_decades": 0.8}}}, {"hop": "the vacancy moves", "saddles_on_the_way": 4, "at_the_highest": "a rearrangement on the way", "film's_change": {"furthest_move": "O by 2.69 Å", "move_over_0.5_Å": "5 O, 4 Ga and 2 Zn", "bonds_broken": "7 Ga–O and 3 Zn–O", "bonds_made": "5 Ga–O and 1 Zn–O"}, "saddle": {"its_unstable_mode_moves_most": "O", "moving_O's_metals": "Ga at 1.82 Å (4 O), Ga at 1.82 Å (4 O), Ga at 2.29 Å (5 O)", "atoms_within_3.5_Å_of_the_moving_O_xyz": "O 0.00 0.00 0.00; Ga 0.18 1.29 -1.28; Ga 0.24 0.07 1.81; Ga 2.05 -0.83 -0.61; O 1.66 0.40 -1.94; O 2.17 -0.58 1.35; O -1.91 -1.88 0.25; Ga -0.48 -2.77 -0.51; O -0.41 2.84 -0.29; O 1.27 -2.47 -0.89; O -0.76 1.56 2.45; Ga -3.05 -0.35 -0.25; O -0.57 -1.21 2.79; O -0.66 1.84 -2.79", "imaginary_wavenumber_cm⁻¹": 62}, "end": {"metals_about_the_emptied_site": "Ga3Zn"}, "end_over_the_start_eV": {"r²SCAN": 0.02, "HSE06": 0.03, "DD-PBE0": 0.07, "HISS": 0.07, "HSE06, relaxed": 0.03}, "barrier_eV": {"r²SCAN": 0.84, "HSE06": 0.94, "DD-PBE0": 1.05, "HISS": 1.2, "HSE06, relaxed": 0.94}, "barrier's_range_across_methods": {"eV": 0.37, "percent_of_their_mean": 37}, "zero-point_change_eV": -0.07, "other_saddles_that_slow_it": [{"over_r²SCAN's_highest_eV": {"r²SCAN": -0.01, "HSE06": -0.02, "DD-PBE0": -0.02, "HISS": -0.04}, "imaginary_wavenumber_cm⁻¹": 74, "zero-point_change_eV": -0.09, "prefactor_THz": {"100 °C": 190.0, "250 °C": 140.0, "400 °C": 120.0}}, {"over_r²SCAN's_highest_eV": {"r²SCAN": -0.11, "HSE06": -0.11, "DD-PBE0": -0.13, "HISS": -0.14}, "imaginary_wavenumber_cm⁻¹": 81, "zero-point_change_eV": -0.08, "prefactor_THz": {"100 °C": 47.0, "250 °C": 34.0, "400 °C": 30.0}}], "rates": {"100 °C": {"prefactor_THz": 150.0, "log10_of_the_rate_per_second": {"r²SCAN": 2.6, "HSE06": 1.3, "DD-PBE0": -0.1, "HISS": -2.2, "HSE06, relaxed": 1.2}, "range_in_decades": 4.8}, "250 °C": {"prefactor_THz": 110.0, "log10_of_the_rate_per_second": {"r²SCAN": 5.7, "HSE06": 4.8, "DD-PBE0": 3.7, "HISS": 2.3, "HSE06, relaxed": 4.7}, "range_in_decades": 3.4}, "400 °C": {"prefactor_THz": 98.0, "log10_of_the_rate_per_second": {"r²SCAN": 7.4, "HSE06": 6.7, "DD-PBE0": 5.9, "HISS": 4.7, "HSE06, relaxed": 6.6}, "range_in_decades": 2.6}}, "notes": ["Its rates count the other saddles given too, while the barrier and the prefactor beside them are those of r²SCAN's highest alone. A height over it is from single points at both saddles, as the search left them, with spin tested only at a narrow gap. Relaxed HSE06 takes HSE06's."]}]}, {"charge": "0", "start": {"vacant_O_site_in_the_perfect_film": {"its_metals_(and_how_many_O_each_has)": "Ga at 1.85 Å (4 O), Ga at 1.90 Å (5 O), Ga at 1.90 Å (4 O)", "Bader_charge_e": -1.32, "electron's_potential_energy_over_the_mean_at_O_eV": -0.21}, "trapped_electrons": {"of_the_highest_filled_level": "Ga with 3 O has 18% (and gains 0.66 e), Ga with 3 O has 18% (and gains 0.53 e)", "closest_of_those_metals": "Ga–Ga at 2.43 Å, against 3.31 in the perfect film"}}, "search": "14 relaxations at neighbouring places, 31 NEBs and 30 saddles", "ionising": "It can give electrons to the conduction band. In r²SCAN the lowest such way found has its top 1.88 eV over the start. That is only an upper bound, and has no rate, since the band lies well over its true edge at this k-point.", "hops": [{"hop": "the vacancy moves", "saddles_on_the_way": 3, "film's_change": {"furthest_move": "O by 2.65 Å", "move_over_0.5_Å": "5 O, 3 Zn and 3 Ga", "bonds_broken": "5 Ga–O and 6 Zn–O", "bonds_made": "5 Ga–O and 6 Zn–O"}, "saddle": {"its_unstable_mode_moves_most": "O", "moving_O's_metals": "Ga at 2.02 Å (4 O), Ga at 2.02 Å (4 O), Ga at 2.06 Å (4 O), Zn at 2.35 Å (4 O)", "atoms_within_3.5_Å_of_the_moving_O_xyz": "O 0.00 0.00 0.00; Ga 0.71 -1.81 -0.54; Ga 0.94 1.19 1.34; Ga -1.60 1.11 -0.65; Zn -0.75 -1.26 1.84; O 0.59 -0.05 2.61; Ga 1.10 2.13 -1.34; O -2.61 -0.38 -1.25; O -0.46 -2.36 -1.94; O 2.16 2.24 0.42; O 2.45 -1.70 -1.12; O -2.51 1.92 0.73; O 2.45 0.99 -2.02; O -0.05 2.58 2.18; Ga -2.23 -2.15 -1.38; Ga 3.36 -0.12 -0.88", "imaginary_wavenumber_cm⁻¹": 326}, "end": {"trapped_electrons": {"of_the_highest_filled_level": "Ga with 3 O has 28% (and gains 0.84 e), Zn with 3 O has 19% (and gains 0.33 e)", "closest_of_those_metals": "Ga–Zn at 2.49 Å, against 3.31 in the perfect film"}, "metals_about_the_emptied_site": "Ga2Zn"}, "end_over_the_start_eV": {"r²SCAN": -0.43, "HSE06": -0.46, "DD-PBE0": -0.46, "HISS": -0.42, "HSE06, relaxed": -0.46}, "barrier_eV": {"r²SCAN": 1.88, "HSE06": 2.09, "DD-PBE0": 2.31, "HISS": 2.67, "HSE06, relaxed": 2.09}, "barrier's_range_across_methods": {"eV": 0.79, "percent_of_their_mean": 36}, "zero-point_change_eV": -0.09, "rates": {"100 °C": {"prefactor_THz": 660.0, "log10_of_the_rate_per_second": {"r²SCAN": -10.5, "HSE06": -13.4, "DD-PBE0": -16.4, "HISS": -21.2, "HSE06, relaxed": -13.4}, "range_in_decades": 10.7}, "250 °C": {"prefactor_THz": 460.0, "log10_of_the_rate_per_second": {"r²SCAN": -3.4, "HSE06": -5.5, "DD-PBE0": -7.6, "HISS": -11.0, "HSE06, relaxed": -5.4}, "range_in_decades": 7.6}, "400 °C": {"prefactor_THz": 400.0, "log10_of_the_rate_per_second": {"r²SCAN": 0.5, "HSE06": -1.0, "DD-PBE0": -2.7, "HISS": -5.4, "HSE06, relaxed": -1.0}, "range_in_decades": 5.9}}, "notes": ["At the saddle, in HISS, two electrons are unpaired, though the structure was found without spin."]}]}], "note_on_the_runs": "A run of rough relaxations has up to four, with the time of all and the steps of the longest.", "run_times": ["rough r²SCAN relaxations of a search, in our DFT code, 8 runs (167 atoms): 222 to 627 s each on 4 vCPUs (AMD EPYC, Intel Xeon).", "rough r²SCAN bands, with their saddles and descents, in our DFT code, 62 runs (167 atoms): 170 to 5,452 s each on 4 vCPUs (AMD EPYC, Intel Xeon).", "r²SCAN saddle search and single point, in our DFT code, 5 runs (167 atoms): 183 to 752 s each on 8 vCPUs (AMD EPYC, Intel Xeon).", "single points in HSE06, DD-PBE0, HISS, with the search for lower states, in our DFT code, 8 runs (167 atoms): 40 to 187 s each on one H100.", "HSE06 saddle search and single point, in our DFT code, 4 runs (167 atoms): 23 to 36 s each on one H100.", "r²SCAN relaxation and single point, in our DFT code, 4 runs (167 atoms): 348 to 510 s each on 8 vCPUs (Intel Xeon).", "HSE06 relaxation and single point, in our DFT code, 4 runs (167 atoms): 20 to 23 s each on one H100.", "the whole cell's rough r²SCAN force constants, by finite differences, in our DFT code, 9 runs (167 atoms): 166 to 221 s each on one H100.", "single points in r²SCAN, HSE06, DD-PBE0, HISS, with the search for lower states, in our DFT code, 6 runs (167 atoms): 41 to 43 s each on one H100."]}